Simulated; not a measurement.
{"formula": "LiH2At", "space_group": "Cmcm", "property": "Bader charges", "method": {"name": "r²SCAN+rVV10, with Bader's analysis of the density", "program": "our DFT code", "known_error": "In our tests on over 100 crystals, our DFT code's and VASP's mean charges of an element differed by 0.01 e in the median, and by about 0.3 e at most, in perchlorates, where our DFT code's match a calculation with all the electrons."}, "notes": ["A Bader charge is not an oxidation state: in a salt it's usually smaller, and in an alloy it also counts how the atoms share the space.", "Our own script averages the atoms' charges, and gives any maximum of the density on a bond between two like atoms of a non-metal or metalloid to those atoms.", "The values leave out spin–orbit coupling.", "The remaining notes are on the crystal's structure and ground state.", "Nearly all the compounds of At from which the hull is built are copies of like elements' compounds, so a missing competing phase is likelier than usual.", "Spin–orbit coupling, left out unless a result names it, is strong in At. In our r²SCAN tests it raised four astatides' formation energies by 0.2 eV per At atom, lowered KAtF₄'s by as much, and narrowed the astatides' gaps by up to 0.9 eV.", "The gap in r²SCAN+rVV10 is typically 20 to 30% too narrow, by our tests.", "With spin–orbit coupling a gap in r²SCAN+rVV10 is usually too narrow, so it needn't be nearer the real one than the gap without."], "values": {"mean_charges_e": {"Li": 0.89, "H": -0.02, "At": -0.86}, "mean_basin_volumes_Å3": {"Li": 4.3, "H": 9.2, "At": 61.6}}, "structure": {"cell": {"a": 4.82, "b": 14.055, "c": 4.976}, "sites": [["Li", "4c", 0, 0.245, 0.25], ["H", "8f", 0, 0.4396, 0.6751], ["At", "4c", 0, 0.8579, 0.25]], "relaxed_in": "r²SCAN+rVV10", "starting_structure": "a guess, made by putting other elements into another crystal's structure, with its cell estimated from like compounds, by learned potentials and a fit to DFT's volumes"}, "ground_state": {"method": "r²SCAN+rVV10", "program": "our DFT code", "energy_above_hull_meV_per_atom": 18, "magnetic_order": "none"}, "run_times": {"this_property": ["Our DFT code, r²SCAN+rVV10 single point with Bader charges (8 atoms, 216 k-points): 20 s on 4 vCPUs (Intel Xeon)."]}}